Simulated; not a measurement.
{"property": "energy of a planar fault", "host": "Hf", "host_structure": "hcp", "fault": "coherent twin boundary on (1 0 -1 2)", "series": ["The coherent twin boundary on (1 0 -1 2) in hcp crystals", "Planar faults in hcp Hf"], "definition": "The energy is the excess over the perfect crystal, for each unit of the fault's area. The crystal is mirrored across the boundary.", "method": "r²SCAN, with plane waves and PAW, in a periodic cell of 36 atoms with no vacuum, and two boundaries in its 34 Å. The learned potential PET-MAD relaxed 40 shaken starts, of which 36 covered the two sides' translations, and 4 in cells doubled in the plane. r²SCAN relaxed the ideal structure, the potential's lowest and a shake of the best, with the atoms and the cell's third vector free. No atom was added or removed. The plane waves faded out smoothly about a cutoff of 330 eV, with Gaussian smearing of 0.2 eV, and energies are taken to zero width. It was relaxed on 13×6×2 k-points, and its energy is on 25×11×3. The DFT code's search for lower electronic states ran on each final structure, on the coarser mesh, and included magnetic ones. PBEsol, RPBE and LDA repeated it as single points on r²SCAN's structures, at 300, 300 and 300 eV. The structures were scaled by 0.989 for PBEsol, 1.012 for RPBE and 0.977 for LDA, which brings the pure host to that functional's own volume. There is no spin–orbit coupling, and no vibration or temperature. Neighbours are listed out to 3.81 Å, or to 1.22 times the nearest one's distance if that is more.", "known_errors": "Boundaries of this sort haven't been checked against measurements. Cells half as long again moved 14 faults' energies by 1.2 mJ/m² (0.5%) on average, and at most by 9 (2.5%). A search with about three times the starts changed none of 19 boundaries drawn at random. A metal's expansion is an estimate, corrected by the finer mesh's stress and a guessed stiffness, and can differ by 0.05 Å from its relaxed structure's.", "fault_energy_mJ_per_m2": {"r2SCAN": 455, "PBEsol": 408, "RPBE": 402, "LDA": 395}, "agreement": "The methods agree on the sign. They span 60, or 14% of their mean size.", "at_the_fault_r2SCAN": {"energy_for_each_cell_of_the_plane_meV": 681.2, "area_of_that_cell_ang2": 23.97, "on_the_coarser_mesh_mJ_per_m2": 457, "expansion_along_the_normal_ang": -0.03, "nearest_inequivalent_atoms": [{"element": "Hf", "height_ang": -5.28, "neighbours_ang": "1 Hf at 3.069, 2 Hf at 3.131, 2 Hf at 3.136, 3 Hf at 3.179, 2 Hf at 3.190, 2 Hf at 3.199"}, {"element": "Hf", "height_ang": -3.98, "neighbours_ang": "1 Hf at 3.105, 2 Hf at 3.136, 2 Hf at 3.163, 1 Hf at 3.180, 2 Hf at 3.194, 2 Hf at 3.199, 2 Hf at 3.209"}, {"element": "Hf", "height_ang": -3.45, "neighbours_ang": "2 Hf at 3.066, 2 Hf at 3.090, 3 Hf at 3.107, 2 Hf at 3.190, 2 Hf at 3.199, 1 Hf at 3.479"}, {"element": "Hf", "height_ang": -2.22, "neighbours_ang": "2 Hf at 2.999, 3 Hf at 3.067, 2 Hf at 3.194, 2 Hf at 3.199, 2 Hf at 3.301, 1 Hf at 3.422"}, {"element": "Hf", "height_ang": -1.54, "neighbours_ang": "2 Hf at 3.073, 3 Hf at 3.089, 2 Hf at 3.163, 2 Hf at 3.189, 2 Hf at 3.199, 1 Hf at 3.422"}, {"element": "Hf", "height_ang": 0.0, "neighbours_ang": "4 Hf at 2.999, 4 Hf at 3.073, 1 Hf at 3.086, 2 Hf at 3.199"}, {"element": "Hf", "height_ang": 0.0, "neighbours_ang": "1 Hf at 3.086, 4 Hf at 3.189, 2 Hf at 3.199, 4 Hf at 3.301, 2 Hf at 3.479"}]}, "starts_on_the_coarser_mesh_r2SCAN": [{"start": "the ideal structure", "atoms": 36, "energy_mJ_per_m2": 457, "sideways_move_from_the_ideal_ang": 0.0, "ended": "as the one given"}, {"start": "the potential's lowest", "atoms": 36, "energy_mJ_per_m2": 458, "sideways_move_from_the_ideal_ang": 3.39}, {"start": "the potential's lowest", "atoms": 36, "energy_mJ_per_m2": 460, "sideways_move_from_the_ideal_ang": 3.39}, {"start": "a shake of the best", "atoms": 36, "energy_mJ_per_m2": 457, "sideways_move_from_the_ideal_ang": 0.01}], "perfect_crystal_r2SCAN": {"space_group": "P6_3/mmc (194)", "unstrained_cell_to_which_the_indices_refer": {"a_ang": 3.198, "b_ang": 3.198, "c_ang": 5.047, "alpha": 90.0, "beta": 90.0, "gamma": 120.0}, "bulk_modulus_at_fixed_shape_and_sites_GPa": 110, "atoms": [{"element": "Hf", "neighbours_ang": "6 Hf at 3.127, 6 Hf at 3.199"}]}, "structure_r2SCAN": {"space_group": "Pmmn (59)", "cell_ang": [[3.199, 0.0, 0.0], [0.0, 7.494, 0.0], [0.0, 0.0, 33.523]], "atoms_ang": ["Hf 1.599 4.956 0.668", "Hf 1.599 0.535 1.279", "Hf 0.000 2.894 2.521", "Hf 0.000 6.010 3.145", "Hf 1.599 0.881 4.441", "Hf 1.599 3.940 4.972", "Hf 0.000 6.247 6.205", "Hf 0.000 2.108 6.878", "Hf 1.599 7.481 8.421", "Hf 1.599 4.395 8.421", "Hf 0.000 2.108 9.965", "Hf 0.000 6.247 10.638", "Hf 1.599 3.940 11.871", "Hf 1.599 0.881 12.402", "Hf 0.000 6.010 13.698", "Hf 0.000 2.894 14.322", "Hf 1.599 0.535 15.563", "Hf 1.599 4.956 16.175", "Hf 0.000 2.580 17.429", "Hf 0.000 7.001 18.041", "Hf 1.599 4.641 19.283", "Hf 1.599 1.526 19.906", "Hf 0.000 6.655 21.202", "Hf 0.000 3.596 21.733", "Hf 1.599 1.289 22.966", "Hf 1.599 5.427 23.639", "Hf 0.000 3.140 25.183", "Hf 0.000 0.054 25.183", "Hf 1.599 5.427 26.726", "Hf 1.599 1.289 27.399", "Hf 0.000 3.596 28.632", "Hf 0.000 6.655 29.163", "Hf 1.599 1.526 30.459", "Hf 1.599 4.641 31.083", "Hf 0.000 7.001 32.325", "Hf 0.000 2.580 32.937"]}, "run_times": ["r²SCAN relaxation of the perfect crystal, in the DFT code (2 atoms): 20 s on 8 vCPUs (AMD EPYC).", "a search of a boundary's structures on the learned potential PET-MAD (36 atoms): 91 s on 16 vCPUs (AMD EPYC).", "r²SCAN relaxation of a fault, with single points of it and of the perfect crystal, in the DFT code (36 atoms): 1,885 s on 16 vCPUs (AMD EPYC 9755).", "PBEsol search for the perfect crystal's volume, in the DFT code (2 atoms): 12 s on 8 vCPUs (Intel Xeon).", "PBEsol single points on r²SCAN's structures, in the DFT code (36 atoms): 424 s on 16 vCPUs (AMD EPYC 9755).", "RPBE search for the perfect crystal's volume, in the DFT code (2 atoms): 15 s on 8 vCPUs (Intel Xeon).", "RPBE single points on r²SCAN's structures, in the DFT code (36 atoms): 246 s on 16 vCPUs (AMD EPYC).", "LDA search for the perfect crystal's volume, in the DFT code (2 atoms): 11 s on 8 vCPUs (Intel Xeon).", "LDA single points on r²SCAN's structures, in the DFT code (36 atoms): 497 s on 16 vCPUs (AMD EPYC 9755)."]}